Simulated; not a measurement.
{"film": "amorphous In–Ga–Zn oxide (In:Ga:Zn = 1:1:4)", "defect": "an oxygen vacancy", "series": "Oxygen vacancies in amorphous In–Ga–Zn oxide (In:Ga:Zn = 1:1:4), from site to site", "method": "Plane-wave PAW DFT in our DFT code, at the one k-point (¼, ¼, ¼) and at the film's own fixed lattice. r²SCAN found the structures, with the middle of a smooth cutoff at 330 eV in the searches and then at 540 eV. HSE06, DD-PBE0 and HISS are single points at those structures, at 510 eV. DD-PBE0 has 1/ε∞ = 0.272 of exact exchange, by the film's calculated ε∞, and HISS is a double range-separated hybrid. An even number of electrons was relaxed without spin, and then tested for a lower magnetic state in r²SCAN, but in the hybrids only at saddles with a narrow gap. \"HSE06, relaxed\" is no single point, but has each structure converged again in HSE06. At each charge DFT relaxed starting structures about the site, and for a full shell that stayed there a learned potential proposed more. The lowest form at the site was taken, which needn't be the lowest in the cell. Where hops were searched, it then settled, step by step, into any lower minimum that it reaches with its electrons kept, either over less than 0.2 eV or, if that minimum is no hop away, by a way no higher than its lowest hop. Values are for the settled form unless they say otherwise. A vacancy lies at that O site of the perfect film which is left over when all O are matched to those by the least movement, so it can move while trapped electrons stay on some of the same metals. An ionised one often settles at another site, and its main level then includes that move. Annealing, which wasn't done, would let an ionised one find lower sites and the glass close up further about it, and so raise its levels. A hop moves an O or H by over 1.5 Å to another site, or changes what an H is bonded to. It keeps any trapped electrons at every minimum and saddle on its way, and in r²SCAN has a barrier back of at least 0.15 eV. Its barrier is r²SCAN's highest saddle over the start, with no zero-point energy or correction for images. Where it has several, those within 0.1 eV of that one were tested too, and some lower ones, as where its prefactor is large. Its rate adds the waiting time over any of them that lengthens the wait by a quarter or more in some method. An untested one may still be the slowest. A rate is along that one way, and counts no time in any minimum but the start. A hop's end may fall further. A single hop may be undone, so these aren't the activation energies of diffusion. Climbing-image nudged elastic bands (NEBs) ran towards the likeliest neighbouring minima. A saddle was sought at each hump, and any that converged was relaxed down both sides, until saddles, or NEBs with no hump, joined the two ends, or a few rounds had run. The lowest hops found are given, with each sort of end in turn. Rates are from harmonic transition-state theory with quantum modes and no thermal expansion, times Skodje and Truhlar's tunnelling factor for a parabolic barrier. A prefactor is one saddle's rate divided by exp(−barrier/kT), so it includes the zero-point energy, which the barrier leaves out. Every method's rate has r²SCAN's prefactor, in which any other mode within 15 cm⁻¹ of zero counts as 15. The modes are the whole cell's, at the lower cutoff. Structures and charges are r²SCAN's. In, Ga and Zn count as bonded to O within 2.65, 2.35 and 2.5 Å, and to H within 2.45, 2.2 and 2.25. A bond to O is broken or made if it passes that by 0.15 Å on both sides. Coordinates are in Å from the O, the vacant site, the H or the middle of two H.", "film's_making": "The film is modelled by 6 cubic, periodic and stoichiometric cells of 156 atoms, with no surface and no hydrogen of their own. A learned potential cooled each from a melt, at 10 K/ps from 1,900 to 700 K, at no pressure. 2 more of this film's cells were dropped for beginning to crystallise. r²SCAN relaxed the cells to zero pressure, though a cube keeps a shear stress of about 1 GPa, and aged them: it put a vacancy (neutral, and +2) or a proton at each O, or a hydride beside each metal atom, relaxed, undid that and relaxed again, and kept any form that was over 0.04 eV lower with no O–O or metal–metal bond. A wider search can still find lower ones. A sputtered or ALD film isn't made so, and its structure may differ.", "known_errors": "At 34 sites r²SCAN's search was repeated with twice the effort and another seed. Of their 50 lowest barriers, 37 stayed within 0.05 eV. The rest moved by a median of 24%, and three several-fold, mostly as the defect began in another form. At the full cutoff and with opposite finite differences, 12 hops' r²SCAN prefactors moved by 0.08 of a decade (root mean square; 20%), but the harmonic approximation itself wasn't tested. Converged again in cells eight times as large, in r²SCAN at the lower cutoff, 61 barriers moved by 0.10 eV (root mean square; 12% of their mean), and most where the defect rearranges the film widely. Nine more had saddles whose filled level lay over r²SCAN's conduction edge or within 0.3 eV of it, and at least four of those ionised. Even with their electrons kept at the defect, the nine fell by 25% on average (17% in HSE06 at those structures), and two by over 75%. At the same structures, 31 r²SCAN barriers differed in VASP by 0.05 eV (root mean square; 6%). Against the RPA at the same structures, 36 barriers of defects with H were on average 12% lower in r²SCAN, and 7 to 8% in HSE06 and DD-PBE0, while HISS's scattered by 12%. For 24 of bare vacancies, the root mean square difference was 5% in HSE06 and DD-PBE0, 10% in r²SCAN and 14% in HISS. ", "lab_check": "We found no measured barrier or rate that is known to be this defect's, so these values are unchecked. Models of films' anneals and transistors' drift that were built on like calculations have missed their tests against measurements.", "cell": {"atoms": "In12 Ga12 Zn48 O84", "side_Å": 12.43, "film's_density_g/cm³": 5.7}, "site": "cell 2, site 110 (Zn4), an O that was chosen at random, apart from its cell's others, but its defect then led to a lower form of the cell, in which it needn't be a typical one", "charges": [{"charge": "+2", "start": {"vacant_O_site_in_the_perfect_film,_which_isn't_the_chosen_one": {"its_metals_(and_how_many_O_each_has)": "Ga at 1.91 Å (5 O), Zn at 1.93 Å (4 O), Zn at 2.07 Å (5 O), In at 2.30 Å (6 O)", "Bader_charge_e": -1.31, "electron's_potential_energy_over_the_mean_at_O_eV": 0.13}}, "search": "30 relaxations at neighbouring places, 67 NEBs and 62 saddles, after pooling with another search in this cell", "hops": [{"hop": "the vacancy moves", "saddles_on_the_way": 2, "at_the_highest": "a rearrangement on the way", "film's_change": {"furthest_move": "O by 2.13 Å", "move_over_0.5_Å": "5 O and 4 Zn", "bonds_broken": "1 In–O and 5 Zn–O", "bonds_made": "2 In–O and 5 Zn–O"}, "saddle": {"its_unstable_mode_moves_most": "O", "moving_O's_metals": "Zn at 1.93 Å (4 O), In at 2.11 Å (5 O), Zn at 2.18 Å (5 O)", "atoms_within_3.5_Å_of_the_moving_O_xyz": "O 0.00 0.00 0.00; Zn -1.80 0.70 -0.11; In 0.43 -0.11 2.06; Zn 1.59 -1.13 -0.98; O 1.47 -1.75 1.27; O 0.86 -0.17 -2.62; O -1.67 1.02 -2.06; In 0.38 1.82 -2.16; Zn 0.32 -3.02 0.64; O -1.71 2.55 0.45; O -1.62 -0.38 2.76; O 0.74 1.93 2.52; In -1.31 -0.94 -2.88; O 2.90 1.53 0.54", "imaginary_wavenumber_cm⁻¹": 50}, "end": {"metals_about_the_emptied_site": "Ga2Zn2"}, "end_over_the_start_eV": {"r²SCAN": 0.96, "HSE06": 1.09, "DD-PBE0": 1.11, "HISS": 1.21, "HSE06, relaxed": 1.09}, "barrier_eV": {"r²SCAN": 1.2, "HSE06": 1.26, "DD-PBE0": 1.28, "HISS": 1.37}, "barrier's_range_across_methods": {"eV": 0.17, "percent_of_their_mean": 13}, "repeats": [{"method": "Exact exchange with RPA correlation in our DFT code, on r²SCAN's orbitals, with a screening cutoff of 200 eV and at the same k-point and structures. The program warns of so coarse a mesh, but in one InGaZnO₄ cell a 2×2×2 one moved a level and two barriers by under 0.01 eV (about 1% of a barrier).", "barrier_eV": 1.28}], "zero-point_change_eV": -0.04, "rates": {"100 °C": {"prefactor_THz": 260.0, "log10_of_the_rate_per_second": {"r²SCAN": -1.8, "HSE06": -2.6, "DD-PBE0": -2.9, "HISS": -4.1}, "range_in_decades": 2.3}, "250 °C": {"prefactor_THz": 260.0, "log10_of_the_rate_per_second": {"r²SCAN": 2.9, "HSE06": 2.3, "DD-PBE0": 2.1, "HISS": 1.2}, "range_in_decades": 1.6}, "400 °C": {"prefactor_THz": 260.0, "log10_of_the_rate_per_second": {"r²SCAN": 5.4, "HSE06": 5.0, "DD-PBE0": 4.8, "HISS": 4.1}, "range_in_decades": 1.3}}, "notes": ["At the saddle, a run in relaxed HSE06 failed."]}, {"hop": "the vacancy moves", "saddles_on_the_way": 3, "at_the_highest": "a rearrangement on the way", "film's_change": {"furthest_move": "O by 3.00 Å", "move_over_0.5_Å": "9 O and 4 Zn", "bonds_broken": "1 In–O, 2 Ga–O and 10 Zn–O", "bonds_made": "2 In–O, 2 Ga–O and 10 Zn–O"}, "saddle": {"its_unstable_mode_moves_most": "O", "moving_O's_metals": "Ga at 1.82 Å (4 O), Zn at 1.90 Å (4 O), Zn at 2.03 Å (5 O), Zn at 2.19 Å (5 O)", "atoms_within_3.5_Å_of_the_moving_O_xyz": "O 0.00 0.00 0.00; Ga -0.60 -1.43 0.94; Zn -0.89 0.90 -1.42; Zn 1.73 -0.31 -1.03; Zn 1.15 0.66 1.75; O -0.68 -0.48 2.48; O 0.96 1.15 -2.19; O 2.56 -0.14 0.68; O -2.71 -0.43 0.56; O 0.32 -2.96 0.41; O 1.02 -1.83 -2.24; Zn -2.79 1.60 0.56; O -1.42 -0.22 -2.99; O -2.06 2.38 -1.11", "imaginary_wavenumber_cm⁻¹": 68}, "end": {"metals_about_the_emptied_site": "Ga2Zn2"}, "end_over_the_start_eV": {"r²SCAN": 1.0, "HSE06": 0.97, "DD-PBE0": 0.98, "HISS": 0.95}, "barrier_eV": {"r²SCAN": 1.43, "HSE06": 1.47, "DD-PBE0": 1.48, "HISS": 1.58, "HSE06, relaxed": 1.47}, "barrier's_range_across_methods": {"eV": 0.15, "percent_of_their_mean": 10}, "zero-point_change_eV": -0.01, "rates": {"100 °C": {"prefactor_THz": 30.0, "log10_of_the_rate_per_second": {"r²SCAN": -5.9, "HSE06": -6.4, "DD-PBE0": -6.5, "HISS": -7.9, "HSE06, relaxed": -6.4}, "range_in_decades": 2.0}, "250 °C": {"prefactor_THz": 32.0, "log10_of_the_rate_per_second": {"r²SCAN": -0.3, "HSE06": -0.7, "DD-PBE0": -0.8, "HISS": -1.7, "HSE06, relaxed": -0.7}, "range_in_decades": 1.4}, "400 °C": {"prefactor_THz": 33.0, "log10_of_the_rate_per_second": {"r²SCAN": 2.8, "HSE06": 2.5, "DD-PBE0": 2.4, "HISS": 1.7, "HSE06, relaxed": 2.5}, "range_in_decades": 1.1}}, "notes": ["At the end, relaxing in HSE06 led to another structure, with a move of 0.9 Å, so that has no value."]}, {"hop": "the vacancy moves", "saddles_on_the_way": 3, "at_the_highest": "a rearrangement on the way", "film's_change": {"furthest_move": "O by 2.72 Å", "move_over_0.5_Å": "15 O, 4 Zn, 3 In and 2 Ga", "bonds_broken": "4 In–O and 6 Zn–O", "bonds_made": "4 In–O, 1 Ga–O and 7 Zn–O"}, "saddle": {"its_unstable_mode_moves_most": "O", "moving_O's_metals": "Zn at 1.89 Å (4 O), Zn at 1.91 Å (4 O), In at 2.12 Å (5 O)", "atoms_within_3.5_Å_of_the_moving_O_xyz": "O 0.00 0.00 0.00; Zn 1.49 0.57 1.01; Zn -0.66 -0.50 -1.72; In -1.60 -0.75 1.18; O 1.45 2.20 -0.53; O -2.07 -1.59 -0.84; Ga -0.41 2.68 -0.59; O -1.07 0.80 2.50; O -2.23 2.20 -0.30; O 0.40 -1.54 -2.92; O -1.25 -2.77 1.50; O -1.84 0.78 -2.78; O 2.69 -0.71 2.06; O 1.74 2.07 2.20", "imaginary_wavenumber_cm⁻¹": 96}, "end": {"metals_about_the_emptied_site": "In3Zn"}, "end_over_the_start_eV": {"r²SCAN": 0.97, "HSE06": 1.04, "DD-PBE0": 1.07, "HISS": 1.18, "HSE06, relaxed": 1.0}, "barrier_eV": {"r²SCAN": 1.51, "HSE06": 1.61, "DD-PBE0": 1.64, "HISS": 1.77, "HSE06, relaxed": 1.62}, "barrier's_range_across_methods": {"eV": 0.26, "percent_of_their_mean": 16}, "zero-point_change_eV": -0.03, "other_saddles_that_slow_it": [{"over_r²SCAN's_highest_eV": {"r²SCAN": -0.06, "HSE06": -0.04, "DD-PBE0": -0.04, "HISS": -0.02}, "imaginary_wavenumber_cm⁻¹": 71, "zero-point_change_eV": -0.04, "prefactor_THz": {"100 °C": 190.0, "250 °C": 180.0, "400 °C": 180.0}}], "rates": {"100 °C": {"prefactor_THz": 120.0, "log10_of_the_rate_per_second": {"r²SCAN": -6.3, "HSE06": -7.8, "DD-PBE0": -8.2, "HISS": -10.0, "HSE06, relaxed": -7.9}, "range_in_decades": 3.7}, "250 °C": {"prefactor_THz": 120.0, "log10_of_the_rate_per_second": {"r²SCAN": -0.5, "HSE06": -1.6, "DD-PBE0": -1.8, "HISS": -3.2, "HSE06, relaxed": -1.7}, "range_in_decades": 2.6}, "400 °C": {"prefactor_THz": 120.0, "log10_of_the_rate_per_second": {"r²SCAN": 2.7, "HSE06": 1.9, "DD-PBE0": 1.7, "HISS": 0.6, "HSE06, relaxed": 1.8}, "range_in_decades": 2.1}}, "notes": ["Its rates count the other saddle given too, while the barrier and the prefactor beside them are those of r²SCAN's highest alone. A height over it is from single points at both saddles, as the search left them, with spin tested only at a narrow gap. Relaxed HSE06 takes HSE06's."]}, {"hop": "the vacancy moves", "saddles_on_the_way": 1, "film's_change": {"furthest_move": "O by 2.16 Å", "move_over_0.5_Å": "1 O and 3 Zn", "bonds_broken": "2 In–O and 3 Zn–O", "bonds_made": "1 In–O, 1 Ga–O and 2 Zn–O"}, "saddle": {"its_unstable_mode_moves_most": "O", "moving_O's_metals": "Zn at 1.85 Å (4 O), Zn at 1.95 Å (4 O)", "atoms_within_3.5_Å_of_the_moving_O_xyz": "O 0.00 0.00 0.00; Zn -1.20 0.57 1.29; Zn 0.22 1.60 -1.09; Ga -1.38 -0.77 -1.79; O -1.40 1.05 -2.08; Zn 2.32 0.33 1.78; O -0.13 -2.03 -2.19; O -1.64 -0.99 2.37; Zn -1.86 -2.40 1.01; O 1.64 1.41 -2.37; O -2.87 -1.53 -0.60; O -1.50 2.43 1.89; Zn 0.60 -3.27 -1.01", "imaginary_wavenumber_cm⁻¹": 180}, "end": {"metals_about_the_emptied_site": "Zn4"}, "end_over_the_start_eV": {"r²SCAN": 1.42, "HSE06": 1.52, "DD-PBE0": 1.55, "HISS": 1.77, "HSE06, relaxed": 1.53}, "barrier_eV": {"r²SCAN": 1.61, "HSE06": 1.73, "DD-PBE0": 1.78, "HISS": 2.01, "HSE06, relaxed": 1.74}, "barrier's_range_across_methods": {"eV": 0.41, "percent_of_their_mean": 23}, "zero-point_change_eV": -0.07, "rates": {"100 °C": {"prefactor_THz": 240.0, "log10_of_the_rate_per_second": {"r²SCAN": -7.3, "HSE06": -9.0, "DD-PBE0": -9.6, "HISS": -12.8, "HSE06, relaxed": -9.1}, "range_in_decades": 5.5}, "250 °C": {"prefactor_THz": 190.0, "log10_of_the_rate_per_second": {"r²SCAN": -1.2, "HSE06": -2.4, "DD-PBE0": -2.8, "HISS": -5.1, "HSE06, relaxed": -2.5}, "range_in_decades": 3.9}, "400 °C": {"prefactor_THz": 170.0, "log10_of_the_rate_per_second": {"r²SCAN": 2.2, "HSE06": 1.3, "DD-PBE0": 0.9, "HISS": -0.8, "HSE06, relaxed": 1.2}, "range_in_decades": 3.0}}}]}, {"charge": "0", "start": {"vacant_O_site_in_the_perfect_film": {"its_metals_(and_how_many_O_each_has)": "Zn at 1.97 Å (4 O), Zn at 2.00 Å (4 O), Zn at 2.00 Å (4 O), Zn at 2.02 Å (4 O)", "Bader_charge_e": -1.28, "electron's_potential_energy_over_the_mean_at_O_eV": -0.19}, "trapped_electrons": {"of_the_highest_filled_level": "Zn with 3 O has 19% (and gains 0.55 e), Zn with 3 O has 16% (and gains 0.38 e), Zn with 3 O has 11% (and gains 0.25 e)", "closest_of_those_metals": "Zn–Zn at 2.60 Å, against 2.97 in the perfect film"}}, "search": "13 relaxations at neighbouring places, 15 NEBs and 21 saddles", "ionising": "It can give electrons to the conduction band. In r²SCAN the lowest such way found has its top 0.76 eV over the start. That is only an upper bound, and has no rate, since the band lies well over its true edge at this k-point. That way is lower than any hop that was found at this charge, so in r²SCAN it would probably ionise first.", "hops": [{"hop": "the O about it rearrange, while its electrons stay on the same two metals", "saddles_on_the_way": 2, "film's_change": {"furthest_move": "O by 3.21 Å", "move_over_0.5_Å": "8 O and 2 Zn", "bonds_broken": "1 In–O, 1 Ga–O and 6 Zn–O", "bonds_made": "2 In–O, 1 Ga–O and 2 Zn–O"}, "saddle": {"its_unstable_mode_moves_most": "O", "moving_O's_metals": "Zn at 1.89 Å (3 O), Zn at 1.99 Å (4 O), Zn at 2.38 Å (5 O)", "atoms_within_3.5_Å_of_the_moving_O_xyz": "O 0.00 0.00 0.00; Zn -1.43 -0.77 0.96; Zn 0.89 0.86 1.56; Zn 1.98 0.64 -1.16; O 2.48 -0.01 0.66; Zn 1.94 -1.78 0.69; In -0.49 2.64 -0.90; O 0.87 2.69 0.76; O -2.05 -2.15 -0.37; O 0.86 1.72 -2.32; Zn -0.63 0.63 -3.01; Zn -0.73 -2.46 -1.85; O -0.89 -1.65 2.72; O -1.59 -0.96 -2.76", "imaginary_wavenumber_cm⁻¹": 150}, "end": {"trapped_electrons": {"of_the_highest_filled_level": "Zn with 3 O has 17% (and gains 0.50 e), Zn with 3 O has 16% (and gains 0.45 e), Zn with 3 O has 8% (and gains 0.21 e)", "closest_of_those_metals": "Zn–Zn at 2.57 Å, against 3.14 in the perfect film"}, "metals_about_the_emptied_site": "Zn3"}, "end_over_the_start_eV": {"r²SCAN": 1.22, "HSE06": 1.33, "DD-PBE0": 1.34, "HISS": 1.37, "HSE06, relaxed": 1.34}, "barrier_eV": {"r²SCAN": 1.47, "HSE06": 1.59, "DD-PBE0": 1.61, "HISS": 1.71, "HSE06, relaxed": 1.6}, "barrier's_range_across_methods": {"eV": 0.24, "percent_of_their_mean": 15}, "zero-point_change_eV": -0.02, "rates": {"100 °C": {"prefactor_THz": 2.4, "log10_of_the_rate_per_second": {"r²SCAN": -7.5, "HSE06": -9.1, "DD-PBE0": -9.3, "HISS": -10.7, "HSE06, relaxed": -9.2}, "range_in_decades": 3.2}, "250 °C": {"prefactor_THz": 2.3, "log10_of_the_rate_per_second": {"r²SCAN": -1.8, "HSE06": -2.9, "DD-PBE0": -3.1, "HISS": -4.1, "HSE06, relaxed": -3.0}, "range_in_decades": 2.3}, "400 °C": {"prefactor_THz": 2.2, "log10_of_the_rate_per_second": {"r²SCAN": 1.3, "HSE06": 0.5, "DD-PBE0": 0.3, "HISS": -0.4, "HSE06, relaxed": 0.4}, "range_in_decades": 1.8}}}], "notes": ["1 of the lowest hops didn't hold at the full cutoff."]}], "note_on_the_runs": "A run of rough relaxations has up to four, with the time of all and the steps of the longest.", "run_times": ["rough r²SCAN relaxations of a search, in our DFT code, 21 runs (155 atoms): 41 to 471 s each on 8 vCPUs (AMD EPYC, Intel Xeon).", "rough r²SCAN bands, with their saddles and descents, in our DFT code, 265 runs (155 atoms): 72 to 1,847 s each on 8 vCPUs (AMD EPYC, Intel Xeon).", "rough r²SCAN relaxations of a search, in our DFT code, 4 runs (155 atoms): 174 to 656 s each on 4 vCPUs (AMD EPYC, Intel Xeon).", "a rough r²SCAN saddle and its descents, in our DFT code (155 atoms): 547 s on 4 vCPUs (AMD EPYC 9755).", "r²SCAN saddle search and single point, in our DFT code, 7 runs (155 atoms): 150 to 497 s each on 8 vCPUs (AMD EPYC, Intel Xeon).", "single points in HSE06, DD-PBE0, HISS, with the search for lower states, in our DFT code, 12 runs (155 atoms): 35 to 71 s each on one H100.", "r²SCAN relaxation and single point, in our DFT code, 6 runs (155 atoms): 123 to 754 s each on 8 vCPUs (AMD EPYC, AMD EPYC 9755, Intel Xeon).", "HSE06 relaxation and single point, in our DFT code, 6 runs (155 atoms): 21 to 29 s each on one H100.", "the whole cell's rough r²SCAN force constants, by finite differences, in our DFT code, 10 runs (155 atoms): 148 to 181 s each on one H100.", "HSE06 saddle search and single point, in our DFT code, 5 runs (155 atoms): 24 to 28 s each on one H100.", "single point with r²SCAN, then the RPA, in our DFT code, 4 runs (155 atoms): 74 to 83 s each on one H100.", "single points in r²SCAN, HSE06, DD-PBE0, HISS, with the search for lower states, in our DFT code, 3 runs (155 atoms): 43 to 60 s each on one H100."]}